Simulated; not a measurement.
{"material": "P-4m2 InGaP₂(112) [zincblende (110)] on Ia-3 La₂O₃(110)", "family": "junctions of semiconductors and insulators", "design": {"substrate": "La2O3 Ia-3", "film": "InGaP2", "fit": 1}, "method": "One abrupt interface between two stoichiometric slabs in vacuum, at 0 K, with the film strained to the substrate. Indices are on the axes of each space group's standard setting. Each crystal was relaxed beforehand in r²SCAN+rVV10 in VASP. The learned potential PET-MAD ranked its faces and endings, and with D3 chose the arrangement, and but for magnetic metals and some other magnets set the film's thinning and inner displacements and each slab's far face, which DFT holds as they are. r²SCAN+rVV10 in our DFT code (PAW, 480 eV, dipole correction) relaxed up to 6 Å on each side of the interface, and the same atoms of each slab alone, for up to three pairs of endings. The values are those of the pair with the highest work of separation less the cost of its two cuts, which is the potential's less what the bare slabs gain in DFT. Band edges are those of the unstrained bulk crystals in HSE06, plus any spin–orbit shift from r²SCAN in VASP, lined up by the atoms' potentials in each slab's middle, and followed to the interface along any field there.", "check_against_measurements": {"summary": "The valence offsets were compared with published measurements on 103 pairs, whatever face was measured, and the conduction offsets on 40, many of them derived from measured gaps. They were 0.91 and 0.93 eV off (root mean square). Half of the valence offsets were within 0.38 eV, but 19 missed by over 1 eV, and the worst by 3.9 eV. Sorted afterwards, those with a face that is said to be made neutral by a partly filled plane, or with a warning of a field, did no better than predicting no change, and those with a gap of over 6 eV were about 1.2 eV off. The work and the dipole are unchecked. About a fifth of the library was added after this comparison: most of its magnets, ordered alloys and semimetals, every crystal of over 24 atoms, and those with Pr, Nd or a noble gas.", "properties": {"valence offset": {"bar": "missed, with a mean error in a change of 0.92 eV, against a bar of 0.35 and 1.76 for predicting no change", "least_change_taken_as_resolved": "0.95 eV"}, "conduction offset": {"bar": "missed, with a mean error in a change of 0.70 eV, against a bar of 0.35 and 1.42 for predicting no change", "least_change_taken_as_resolved": "0.95 eV"}}}, "warnings": ["Only those faces of La₂O₃ that have small cells were tried, so it may have one of lower energy.", "InGaP₂ is a small ordered cell, which stands for a crystal whose mixed atoms are usually disordered. Its gap and band edges may differ from a random one's by a few tenths of an eV.", "Nothing tests how far the two crystals would react in time, or whether this interface could be grown. Other faces, endings or oxygen contents can give very different values."], "substrate": {"formula": "La2O3", "space_group": "Ia-3", "lattice_lengths_A": [11.335, 11.335, 11.335], "face": "(110)", "cells_in_the_ending": 1, "outer_planes_before_relaxing": "La₃O₄, LaO₂ at 0.4 Å, LaO₃ at 2.0 Å, La₃O₃ at 2.4 Å", "on_the_relaxed_bare_face": "each element's outermost atom lies at a depth of 0.0 Å for La and 0.0 Å for O", "hse06_gap_eV": 4.91, "r2scan_rvv10_gap_without_spin_orbit_coupling_eV": 3.78, "spin_orbit_coupling_included": true, "bare_ionisation_energy_eV": 5.04, "bare_electron_affinity_eV": 0.13}, "film": {"formula": "InGaP2", "space_group": "P-4m2", "lattice_lengths_A": [3.985, 3.985, 5.709], "face": "(112)", "cells_in_the_ending": 1, "outer_planes_before_relaxing": "InGaP₂, InGaP₂ at 2.1 Å", "on_the_relaxed_bare_face": "each element's outermost atom lies at a depth of 0.0 Å for P, 0.7 Å for In and 0.8 Å for Ga", "note": "The lattice lengths are the unstrained crystal's, and the bare levels the strained film's.", "hse06_gap_eV": 1.78, "r2scan_rvv10_gap_without_spin_orbit_coupling_eV": 1.39, "spin_orbit_coupling_included": true, "bare_ionisation_energy_eV": 5.57, "bare_electron_affinity_eV": 3.79}, "fit": "2 cells of InGaP₂(112) on 1 of La₂O₃(110), with [20-1] along [1-1-1], in 90.8 Å² and 188 atoms; the film is strained by +0.6% and −0.1% in the plane and −0.1% along its normal", "values": {"valence_offset_eV": 2.42, "conduction_offset_eV": -0.71, "work_of_separation_J_per_m2": 1.38, "shortest_distance_across_A": 1.9, "interface_dipole_eV": 2.96, "alignment": "straddling (type I), with the lower conduction edge in InGaP₂ and the higher valence edge in InGaP₂"}, "standard_errors": {}, "definitions": {"valence_offset_eV": "The film's valence edge less the substrate's.", "conduction_offset_eV": "The film's conduction edge less the substrate's.", "work_of_separation_J_per_m2": "The energy to part the interface into two relaxed slabs, with the film still strained.", "shortest_distance_across_A": "The shortest distance between an atom of the substrate and one of the film.", "interface_dipole_eV": "How far joining raises the film's levels against the substrate's, from where a common vacuum level puts them."}, "search": ["the learned potential PET-MAD, with D3's dispersion, relaxed 64 placings of 2 pairs of endings, and has a work of separation of 1.36 J/m² for this one", "La₂O₃ ends, before relaxing and in one cell of its face, in La₃O₄, LaO₂ at 0.4 Å, LaO₃ at 2.0 Å, La₃O₃ at 2.4 Å", "InGaP₂ ends, before relaxing and in one cell of its face, in InGaP₂, InGaP₂ at 2.1 Å", "InGaP₂'s indices are on its ordered cell's axes, and its (112) is the (110) face of its parent zincblende"], "other_endings": ["in the same DFT with La₂O₃ ending in LaO₃, La₃O₃ at 0.4 Å, La₃O₄ at 2.2 Å, LaO₂ at 2.5 Å, which ranks 0.11 J/m² behind: valence offset +1.99 eV, conduction offset −1.14 eV, dipole +2.39 eV and work of separation 1.27 J/m², with a bare ionisation energy of 5.17 eV for La₂O₃ and Ga–O nearest across (its joined cell's furthest atom, of In, moved 0.63 Å)"], "bonding": "shortest distance across 1.90 Å (Ga–O, the film's atom first); contacts within 1.17 times their covalent radii and 0.7 Å of both atoms' shortest: Ga–O 2.2 per nm² at 1.90–1.93 Å, In–O 2.2 per nm² at 2.12–2.21 Å, P–La 5.5 per nm² at 2.92–3.58 Å", "structure": {"cell_A": [[9.816, 0.0, 0.0], [-3.272, 9.255, 0.0], [0.0, 0.0, 53.76]], "symbols": "O La O O La La O O La O La O O O La La O O O La O La O O La La O O La O La O O O La La O O O La O La O O La La O O La O La O O O La La O O O La O La O O La La O O La O La O O O La La O O O La O La O O La La O O La O La O O O La La O O O La P In Ga P P In Ga P P In Ga P P In Ga P P In Ga P P In Ga P P In Ga P P In Ga P P In Ga P P In Ga P P In Ga P P In Ga P P In Ga P P In Ga P P In Ga P P In Ga P P In Ga P P In Ga P P In Ga P P In Ga P P In Ga P P In Ga P", "substrate_atoms": 100, "positions_from_the_learned_potential_A": [[0.89, 4.56, 6.71], [4.71, 0.27, 6.77], [4.1, 2.51, 6.78], [7.11, 6.4, 6.91], [1.66, 2.4, 7.0], [4.95, 6.99, 6.97], [2.65, 7.5, 6.99], [-0.66, 2.12, 7.25], [-1.37, 4.48, 7.16], [2.57, 0.05, 7.32], [1.82, 5.77, 8.49], [5.63, 8.33, 8.66], [5.63, 0.94, 8.74], [4.32, 5.66, 8.7], [4.75, 3.27, 8.88], [-1.8, 7.83, 8.78], [7.13, 3.61, 8.97], [2.26, 3.37, 9.02], [-0.55, 5.78, 8.97], [8.03, 1.32, 9.09], [-0.79, 9.17, 10.57], [4.72, 7.08, 10.67], [2.24, 6.9, 10.64], [-0.53, 2.46, 10.79], [-1.62, 4.64, 10.87], [4.9, 0.01, 10.87], [7.09, 6.81, 10.92], [4.31, 2.36, 11.08], [1.83, 2.19, 11.08], [7.34, 0.05, 11.17], [-1.45, 7.97, 12.62], [7.1, 3.46, 12.7], [4.31, 5.95, 12.71], [-0.55, 5.64, 12.79], [1.82, 6.05, 12.85], [8.37, 1.42, 12.85], [2.23, 3.67, 12.92], [0.9, 8.36, 13.0], [0.9, 0.9, 13.01], [4.72, 3.6, 13.08], [4.17, 9.25, 14.56], [7.99, 4.76, 14.63], [-2.49, 7.17, 14.65], [4.06, 2.02, 14.77], [4.91, 6.94, 14.86], [1.64, 2.31, 14.86], [-0.78, 2.61, 14.95], [2.49, 6.72, 15.07], [1.82, 9.12, 15.09], [5.65, 4.64, 15.16], [8.37, 1.02, 16.63], [2.38, 3.73, 16.7], [-0.9, 5.52, 16.72], [1.04, 0.95, 16.79], [-1.82, 7.83, 16.86], [4.72, 3.21, 16.86], [0.55, 8.24, 16.93], [5.5, 7.94, 17.0], [5.99, 1.17, 17.02], [1.45, 5.92, 17.09], [5.76, 4.56, 18.56], [1.45, 2.45, 18.64], [8.77, 2.27, 18.65], [2.72, 7.07, 18.77], [4.91, 0.0, 18.86], [-1.64, 4.63, 18.86], [3.82, 2.18, 18.95], [-2.23, 6.98, 19.07], [5.09, 6.81, 19.09], [0.78, 4.7, 19.16], [5.08, 3.34, 20.7], [0.53, 8.11, 20.71], [1.04, 1.31, 20.71], [5.97, 1.01, 20.84], [8.34, 1.39, 20.82], [1.8, 6.04, 20.84], [5.5, 8.3, 20.9], [7.47, 3.74, 20.97], [4.15, 5.54, 20.98], [-1.84, 8.23, 21.06], [0.83, 4.61, 22.54], [4.65, 0.13, 22.67], [3.96, 2.44, 22.64], [7.31, 6.67, 22.82], [1.59, 2.29, 22.88], [4.84, 6.92, 22.86], [2.45, 7.29, 22.89], [9.06, 1.92, 23.04], [-1.55, 4.47, 23.07], [-0.98, 9.18, 23.17], [1.79, 5.66, 24.53], [5.61, 8.34, 24.89], [5.52, 0.83, 24.98], [4.06, 5.31, 24.17], [4.65, 3.25, 24.85], [-1.89, 7.82, 24.8], [6.75, 3.13, 23.99], [2.18, 3.39, 24.97], [-0.63, 5.85, 25.17], [7.83, 1.26, 24.84], [5.74, 5.38, 47.05], [4.86, 0.39, 46.38], [4.77, 7.36, 46.32], [-0.75, 2.76, 46.89], [5.79, 8.86, 44.84], [5.04, 4.19, 44.88], [8.32, 1.87, 44.8], [5.94, 1.83, 44.66], [-0.73, 3.06, 42.86], [5.07, 7.62, 42.74], [5.05, 0.7, 42.74], [5.93, 5.25, 42.71], [5.83, 1.91, 40.85], [8.35, 1.85, 40.76], [5.09, 4.17, 40.77], [5.98, 8.75, 40.68], [5.85, 5.36, 38.85], [5.1, 0.68, 38.76], [5.11, 7.63, 38.76], [-0.55, 2.95, 38.68], [5.87, 8.82, 36.84], [5.12, 4.14, 36.76], [8.4, 1.83, 36.76], [6.02, 1.78, 36.68], [-0.65, 3.02, 34.84], [5.14, 7.59, 34.76], [5.15, 0.66, 34.76], [6.04, 5.23, 34.68], [5.91, 1.85, 32.84], [8.44, 1.79, 32.75], [5.17, 4.11, 32.76], [2.79, 4.06, 32.67], [5.93, 5.3, 30.83], [5.19, 0.67, 30.71], [5.2, 7.57, 30.76], [-0.47, 2.89, 30.68], [5.93, 8.77, 28.83], [5.29, 4.14, 28.69], [8.43, 1.77, 28.81], [6.05, 1.71, 28.53], [-0.71, 2.9, 26.87], [1.75, 2.78, 26.97], [5.06, 0.3, 26.77], [6.25, 5.28, 26.62], [2.47, 0.75, 47.05], [-1.69, 5.02, 46.38], [1.5, 2.73, 46.32], [2.52, 7.38, 46.89], [2.52, 4.23, 44.84], [-1.5, 8.81, 44.88], [1.77, 6.49, 44.8], [-0.6, 6.46, 44.66], [2.54, 7.69, 42.86], [1.8, 3.0, 42.74], [-1.49, 5.33, 42.74], [2.66, 0.62, 42.71], [-0.72, 6.53, 40.85], [1.81, 6.48, 40.76], [-1.46, 8.8, 40.77], [2.71, 4.12, 40.68], [2.58, 0.73, 38.85], [-1.44, 5.31, 38.76], [1.84, 3.0, 38.76], [2.73, 7.57, 38.68], [2.6, 4.19, 36.84], [-1.42, 8.76, 36.76], [1.86, 6.46, 36.76], [-0.52, 6.4, 36.68], [2.62, 7.64, 34.84], [1.87, 2.96, 34.76], [-1.39, 5.28, 34.76], [2.77, 0.6, 34.68], [-0.63, 6.47, 32.84], [1.89, 6.42, 32.75], [-1.37, 8.74, 32.76], [6.06, 8.69, 32.67], [2.66, 0.68, 30.86], [-1.37, 5.25, 30.77], [1.93, 2.94, 30.76], [2.83, 7.56, 30.71], [2.73, 4.14, 28.85], [-1.35, 8.71, 28.79], [1.96, 6.39, 28.86], [-0.4, 6.37, 28.73], [2.57, 7.39, 26.86], [5.04, 7.45, 26.85], [-1.23, 5.17, 26.87], [2.76, 0.52, 26.68]], "relaxed_positions_A": [[0.89, 4.56, 6.71], [4.71, 0.27, 6.77], [4.1, 2.51, 6.78], [7.11, 6.4, 6.91], [1.66, 2.4, 7.0], [4.95, 6.99, 6.97], [2.65, 7.5, 6.99], [-0.66, 2.12, 7.25], [-1.37, 4.48, 7.16], [2.57, 0.05, 7.32], [1.82, 5.77, 8.49], [5.63, 8.33, 8.66], [5.63, 0.94, 8.74], [4.32, 5.66, 8.7], [4.75, 3.27, 8.88], [-1.8, 7.83, 8.78], [7.13, 3.61, 8.97], [2.26, 3.37, 9.02], [-0.55, 5.78, 8.97], [8.03, 1.32, 9.09], [-0.79, 9.17, 10.57], [4.72, 7.08, 10.67], [2.24, 6.9, 10.64], [-0.53, 2.46, 10.79], [-1.62, 4.64, 10.87], [4.9, 0.01, 10.87], [7.09, 6.81, 10.92], [4.31, 2.36, 11.08], [1.83, 2.19, 11.08], [7.34, 0.05, 11.17], [-1.45, 7.97, 12.62], [7.1, 3.46, 12.7], [4.31, 5.95, 12.71], [-0.55, 5.64, 12.79], [1.82, 6.05, 12.85], [8.37, 1.42, 12.85], [2.23, 3.67, 12.92], [0.9, 8.36, 13.0], [0.9, 0.9, 13.01], [4.72, 3.6, 13.08], [4.17, 9.25, 14.56], [7.99, 4.76, 14.63], [-2.49, 7.17, 14.65], [4.06, 2.02, 14.77], [4.91, 6.94, 14.86], [1.64, 2.31, 14.86], [-0.78, 2.61, 14.95], [2.49, 6.72, 15.07], [1.82, 9.12, 15.09], [5.65, 4.64, 15.16], [8.37, 1.02, 16.63], [2.38, 3.73, 16.7], [-0.9, 5.52, 16.72], [1.04, 0.95, 16.79], [-1.82, 7.83, 16.86], [4.72, 3.21, 16.86], [0.55, 8.24, 16.93], [5.5, 7.94, 17.0], [5.99, 1.17, 17.02], [1.45, 5.92, 17.09], [5.76, 4.56, 18.56], [1.45, 2.45, 18.64], [8.77, 2.27, 18.65], [2.72, 7.07, 18.77], [4.91, 0.0, 18.86], [-1.64, 4.63, 18.86], [3.82, 2.18, 18.95], [-2.23, 6.98, 19.07], [5.09, 6.81, 19.09], [0.78, 4.7, 19.16], [5.1, 3.34, 20.7], [0.54, 8.11, 20.73], [1.04, 1.31, 20.72], [5.97, 1.01, 20.84], [8.35, 1.41, 20.83], [1.81, 6.05, 20.84], [5.5, 8.31, 20.91], [7.48, 3.76, 20.98], [4.15, 5.54, 20.99], [-1.84, 8.23, 21.07], [0.83, 4.62, 22.57], [4.65, 0.14, 22.67], [3.94, 2.44, 22.64], [7.31, 6.67, 22.84], [1.59, 2.29, 22.89], [4.84, 6.93, 22.87], [2.45, 7.31, 22.91], [9.07, 1.93, 23.07], [-1.54, 4.46, 23.09], [-0.97, 9.18, 23.19], [1.79, 5.66, 24.54], [5.61, 8.33, 24.93], [5.51, 0.84, 25.04], [4.06, 5.31, 24.18], [4.64, 3.25, 24.87], [-1.89, 7.82, 24.81], [6.72, 3.11, 23.97], [2.18, 3.4, 25.0], [-0.65, 5.83, 25.19], [7.81, 1.25, 24.85], [5.74, 5.38, 47.09], [4.85, 0.39, 46.42], [4.77, 7.36, 46.36], [-0.75, 2.75, 46.93], [5.78, 8.86, 44.88], [5.04, 4.18, 44.92], [8.31, 1.86, 44.84], [5.94, 1.82, 44.7], [-0.74, 3.06, 42.9], [5.07, 7.62, 42.77], [5.04, 0.69, 42.78], [5.93, 5.24, 42.75], [5.82, 1.9, 40.89], [8.35, 1.85, 40.8], [5.08, 4.17, 40.8], [5.97, 8.74, 40.72], [5.84, 5.36, 38.88], [5.1, 0.68, 38.8], [5.1, 7.62, 38.8], [-0.55, 2.94, 38.72], [5.86, 8.81, 36.88], [5.12, 4.13, 36.8], [8.4, 1.82, 36.8], [6.02, 1.77, 36.72], [-0.66, 3.01, 34.88], [5.14, 7.59, 34.79], [5.15, 0.65, 34.8], [6.04, 5.23, 34.71], [5.91, 1.84, 32.88], [8.43, 1.79, 32.79], [5.17, 4.11, 32.79], [2.79, 4.05, 32.71], [5.92, 5.3, 30.88], [5.18, 0.66, 30.74], [5.19, 7.57, 30.78], [-0.47, 2.89, 30.72], [5.92, 8.77, 28.84], [5.28, 4.14, 28.73], [8.42, 1.76, 28.84], [6.05, 1.7, 28.58], [-0.72, 2.88, 26.89], [1.74, 2.76, 26.98], [5.07, 0.31, 26.81], [6.24, 5.25, 26.65], [2.46, 0.75, 47.09], [-1.69, 5.01, 46.42], [1.5, 2.73, 46.36], [2.52, 7.38, 46.93], [2.51, 4.23, 44.88], [-1.5, 8.81, 44.92], [1.77, 6.49, 44.84], [-0.6, 6.45, 44.7], [2.54, 7.68, 42.9], [1.79, 2.99, 42.77], [-1.5, 5.32, 42.78], [2.66, 0.62, 42.75], [-0.72, 6.53, 40.89], [1.8, 6.48, 40.8], [-1.46, 8.79, 40.8], [2.7, 4.12, 40.72], [2.57, 0.73, 38.88], [-1.45, 5.3, 38.8], [1.83, 3.0, 38.8], [2.72, 7.57, 38.72], [2.59, 4.18, 36.88], [-1.43, 8.76, 36.8], [1.85, 6.45, 36.8], [-0.53, 6.4, 36.72], [2.61, 7.64, 34.88], [1.87, 2.96, 34.79], [-1.4, 5.28, 34.8], [2.76, 0.6, 34.71], [-0.64, 6.47, 32.88], [1.89, 6.42, 32.79], [-1.38, 8.73, 32.79], [6.06, 8.68, 32.71], [2.66, 0.67, 30.89], [-1.37, 5.25, 30.79], [1.93, 2.93, 30.79], [2.82, 7.55, 30.75], [2.72, 4.13, 28.87], [-1.36, 8.71, 28.83], [1.95, 6.38, 28.89], [-0.41, 6.36, 28.75], [2.55, 7.39, 26.88], [5.03, 7.42, 26.86], [-1.25, 5.16, 26.89], [2.76, 0.5, 26.71]], "largest_force_eV_per_A": 0.062}, "run_times": ["structure search with the learned potential PET-MAD and D3 (188 atoms): 554 s on 16 vCPUs (AMD EPYC).", "r²SCAN+rVV10 potentials and edges of a bulk crystal in our DFT code, 2 runs (4 to 40 atoms): 5 to 14 s each on 16 vCPUs (AMD EPYC).", "HSE06 band edges of a bulk crystal in our DFT code (40 atoms): 18 s on 60 vCPUs (AMD EPYC).", "HSE06 band edges of a bulk crystal in our DFT code (4 atoms): 8 s on 16 vCPUs (AMD EPYC).", "r²SCAN+rVV10 relaxation of a slab in our DFT code, 5 runs (88 to 188 atoms): 65 to 687 s each on 16 vCPUs (AMD EPYC, Intel Xeon).", "r²SCAN+rVV10 single point of a slab in our DFT code, 5 runs (88 to 188 atoms): 43 to 182 s each on 16 vCPUs (AMD EPYC, Intel Xeon)."]}